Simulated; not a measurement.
{"series": "The (111) films of Cu (fcc), with H on the upper face", "what_changes": "the thickness", "about": "These values are gathered from the members' own records, and the series may have further members that aren't given here. A pair of members is compared in the methods that have both. The methods disagree on it if two put it in opposite orders, each by more than any stated margin, and it's otherwise too close to tell if one is within that margin. Signs are counted likewise. A percentage is null where the mean size is within the margin. Agreement between methods doesn't show that they're right.", "quantities": [{"quantity": "the ballistic conductance per area along [10-1], in 1/(fΩ m²)", "methods_and_checks": ["Plane-wave DFT in VASP, for perfect, free-standing cuts through the crystal, relaxed in r²SCAN, and scaled to each other method's lattice. The cover has one atom in every 2 repeats of the bare film, or 9.0 per nm². It's perfectly ordered, so it changes the bands but scatters nothing. Its atoms lie 2.5 Å apart, in rows that are 4.4 Å apart and run at 60° to [10-1] and 30° to [1-21]. Sizes are nominal. The ballistic conductance counts the open channels at 300 K, and isn't a resistivity. It hasn't been checked against measurements."], "members": [{"member": "0.62 nm, of Cu6H", "r²SCAN": 0.626, "PBEsol": 0.645, "RPBE": 0.624}, {"member": "1.24 nm, of Cu12H", "r²SCAN": 0.848, "PBEsol": 0.863, "RPBE": 0.799}, {"member": "1.86 nm, of Cu18H", "r²SCAN": 0.792, "PBEsol": 0.81, "RPBE": 0.757}, {"member": "3.10 nm, of Cu30H", "r²SCAN": 0.817, "PBEsol": 0.828, "RPBE": 0.789}], "agreement": {"margin": 0.04, "all methods": {"on_each_member's_sign": {"agree": 4, "disagree": 0}, "on_each_pair's_order": {"agree": 4, "disagree": 0, "too_close_to_tell": 2}}, "PBEsol against r²SCAN": {"on_each_member's_sign": {"agree": 4, "disagree": 0}, "on_each_pair's_order": {"agree": 4, "disagree": 0, "too_close_to_tell": 2}, "mean_difference": 0.0158, "mean_absolute_difference_as_percent_of_the_mean_size": 2.0, "mean_absolute_difference_in_changes_between_members_as_percent_of_their_mean_size": 3.9}, "RPBE against r²SCAN": {"on_each_member's_sign": {"agree": 4, "disagree": 0}, "on_each_pair's_order": {"agree": 4, "disagree": 0, "too_close_to_tell": 2}, "mean_difference": -0.0285, "mean_absolute_difference_as_percent_of_the_mean_size": 3.7, "mean_absolute_difference_in_changes_between_members_as_percent_of_their_mean_size": 21.4}}}, {"quantity": "the ballistic conductance per area along [1-21], in 1/(fΩ m²)", "methods_and_checks": ["Plane-wave DFT in VASP, for perfect, free-standing cuts through the crystal, relaxed in r²SCAN, and scaled to each other method's lattice. The cover has one atom in every 2 repeats of the bare film, or 9.0 per nm². It's perfectly ordered, so it changes the bands but scatters nothing. Its atoms lie 2.5 Å apart, in rows that are 4.4 Å apart and run at 60° to [10-1] and 30° to [1-21]. Sizes are nominal. The ballistic conductance counts the open channels at 300 K, and isn't a resistivity. It hasn't been checked against measurements."], "members": [{"member": "0.62 nm, of Cu6H", "r²SCAN": 0.748, "PBEsol": 0.758, "RPBE": 0.737}, {"member": "1.24 nm, of Cu12H", "r²SCAN": 0.921, "PBEsol": 0.925, "RPBE": 0.873}, {"member": "1.86 nm, of Cu18H", "r²SCAN": 0.898, "PBEsol": 0.901, "RPBE": 0.853}, {"member": "3.10 nm, of Cu30H", "r²SCAN": 0.901, "PBEsol": 0.905, "RPBE": 0.864}], "agreement": {"margin": 0.03, "all methods": {"on_each_member's_sign": {"agree": 4, "disagree": 0}, "on_each_pair's_order": {"agree": 3, "disagree": 0, "too_close_to_tell": 3}}, "PBEsol against r²SCAN": {"on_each_member's_sign": {"agree": 4, "disagree": 0}, "on_each_pair's_order": {"agree": 3, "disagree": 0, "too_close_to_tell": 3}, "mean_difference": 0.00525, "mean_absolute_difference_as_percent_of_the_mean_size": 0.6, "mean_absolute_difference_in_changes_between_members_as_percent_of_their_mean_size": 4.0}, "RPBE against r²SCAN": {"on_each_member's_sign": {"agree": 4, "disagree": 0}, "on_each_pair's_order": {"agree": 3, "disagree": 0, "too_close_to_tell": 3}, "mean_difference": -0.0353, "mean_absolute_difference_as_percent_of_the_mean_size": 4.1, "mean_absolute_difference_in_changes_between_members_as_percent_of_their_mean_size": 22.8}}}, {"quantity": "the adsorption energy over half a molecule, in eV", "methods_and_checks": ["Plane-wave DFT in VASP, for perfect, free-standing cuts through the crystal, relaxed in r²SCAN, and scaled to each other method's lattice. The cover has one atom in every 2 repeats of the bare film, or 9.0 per nm². It's perfectly ordered, so it changes the bands but scatters nothing. Its atoms lie 2.5 Å apart, in rows that are 4.4 Å apart and run at 60° to [10-1] and 30° to [1-21]. Sizes are nominal. The ballistic conductance counts the open channels at 300 K, and isn't a resistivity. It hasn't been checked against measurements."], "members": [{"member": "0.62 nm, of Cu6H", "r²SCAN": -0.27, "PBEsol": -0.37, "RPBE": -0.04}, {"member": "1.24 nm, of Cu12H", "r²SCAN": -0.27, "PBEsol": -0.37, "RPBE": -0.04}, {"member": "1.86 nm, of Cu18H", "r²SCAN": -0.27, "PBEsol": -0.37, "RPBE": -0.04}, {"member": "3.10 nm, of Cu30H", "r²SCAN": -0.29, "PBEsol": -0.38, "RPBE": -0.05}], "agreement": {"margin": 0.03, "all methods": {"on_each_member's_sign": {"agree": 4, "disagree": 0}, "on_each_pair's_order": {"agree": 0, "disagree": 0, "too_close_to_tell": 6}}, "PBEsol against r²SCAN": {"on_each_member's_sign": {"agree": 4, "disagree": 0}, "on_each_pair's_order": {"agree": 0, "disagree": 0, "too_close_to_tell": 6}, "mean_difference": -0.0975, "mean_absolute_difference_as_percent_of_the_mean_size": 35.5, "mean_absolute_difference_in_changes_between_members_as_percent_of_their_mean_size": null}, "RPBE against r²SCAN": {"on_each_member's_sign": {"agree": 4, "disagree": 0}, "on_each_pair's_order": {"agree": 0, "disagree": 0, "too_close_to_tell": 6}, "mean_difference": 0.233, "mean_absolute_difference_as_percent_of_the_mean_size": 84.5, "mean_absolute_difference_in_changes_between_members_as_percent_of_their_mean_size": null}}}]}